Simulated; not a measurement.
{"formula": "BaNi5Si3", "space_group": "Cmcm", "property": "orbital make-up of the electronic states", "method": {"name": "r²SCAN, with Löwdin's projections of the states", "program": "our DFT code", "known_error": "In our tests on 61 crystals, our DFT code and VASP agreed within 0.05 eV on a centre and 1 point on a share nine times in ten, but another choice of orbitals often changes a share by 10 to 60% of itself, and typically moves a centre by 0.1 eV, or by 0.3 for an early metal's d and 0.7 for a metal's p."}, "notes": ["Our DFT code projects the states on free atoms' orbitals, made orthogonal by Löwdin's method, and our own script averages over energy, so counts and shares are approximate.", "A shell's centre is the mean energy of the middle 80% of its filled states, over all its element's atoms, and its marks are the means around their 10% and 90% points. Its count includes its share of the bonds, so a formally empty shell has one too.", "Energies are from the Fermi level, and states are counted down to −12 eV, or −17 for Ba 5p and Si 3p. A shell may have gaps between its marks, so its centre is a mean and needn't be a level. Weight in a distant band can pull a mark far out, and the centre too.", "Densities of states are of both spins, and are converged to about 5%, except beside narrow peaks and in dips. Those at the Fermi level are averaged over about 0.1 eV, so beside a steep edge they take in its tail.", "The rest of the states lies in shells that aren't named, such as most elements' outer s, or in no orbital, as between the atoms. Most metals' empty p shells aren't projected on, so their neighbours' counts and shares take in part of that weight.", "The empty d shell of Ba is projected on for the shares, and not for the counts.", "The d shell of Ba is wide enough to take in part of the neighbours' states, so its weight at the Fermi level can be too high.", "These states are calculated without spin–orbit coupling, which would split Ba 5p."], "values": {"filled_shells": {"Ba 5p": {"electrons_per_atom": 5.9, "centre_eV": -12.97, "lower_mark_eV": -13.5, "upper_mark_eV": -10.6}, "Ni 3d": {"electrons_per_atom": 8.9, "centre_eV": -2.18, "lower_mark_eV": -3.9, "upper_mark_eV": -1.0}, "Si 3p": {"electrons_per_atom": 3.2, "centre_eV": -3.67, "lower_mark_eV": -6.8, "upper_mark_eV": -0.9}}, "states_at_the_fermi_level_per_eV_per_atom": 0.46, "mean_states_per_eV_per_atom_in_ranges_from_the_fermi_level": {"−1.5 to 0 eV": 1.1, "−0.3 to 0 eV": 0.49, "0 to 0.3 eV": 0.4, "0 to 1.5 eV": 0.42}, "shares_at_the_fermi_level_percent": {"Ni 3d": 57, "Si 3p": 24, "Ba 5d": 9, "the rest": 10}, "states_at_the_fermi_level_per_eV_per_atom_of_its_element": {"Ba 5d": 0.36, "Ni 3d": 0.47, "Si 3p": 0.34}}, "structure": {"cell": {"a": 3.691, "b": 11.953, "c": 11.902}, "sites": [["Ba", "4c", 0, 0.168, 0.25], ["Ni", "4a", 0, 0, 0], ["Ni", "8f", 0, 0.1944, 0.5613], ["Ni", "8f", 0, 0.4491, 0.1446], ["Si", "4c", 0, 0.8972, 0.25], ["Si", "8f", 0, 0.3828, 0.5311]], "relaxed_in": "r²SCAN", "starting_structure": "a guess, made by putting other elements into a known structure and scaling its cell"}, "ground_state": {"method": "r²SCAN", "program": "our DFT code", "energy_above_hull_meV_per_atom": 2, "magnetic_order": "none"}, "notes_on_the_results": {"notes": ["Within 1.5 eV of the Fermi level the density of states, per eV and atom and averaged over about 0.1 eV, is highest (2.53) at −1.40 eV. Within 1.5 eV of the Fermi level it is lowest (0.33) at +1.20 eV."]}, "run_times": {"this_property": ["Our DFT code, r²SCAN single point with density of states, 2 runs (18 atoms, 300 k-points, 2,166-point k-mesh for the density of states): 84 to 92 s each on 16 vCPUs (AMD EPYC).", "Of these, the runs added for the analysis of the shells (methods run: r²SCAN) used 25 vCPU-minutes.", "Of these, the runs added for the analysis of the Fermi level (methods run: r²SCAN) used 22 vCPU-minutes.", "A calculation may also rest on runs that weren't added for it."]}}